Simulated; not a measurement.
{"formula": "Ag2SiTe3", "space_group": "Cc", "property": "phonon spectrum", "method": {"name": "harmonic phonons by finite displacements in r²SCAN+rVV10", "program": "The DFT code for the forces and phonopy 4.13 for the dynamical matrices, with our own scripts for the force constants, their interpolation and the sums", "known_error": "In our tests of r²SCAN on insulators without moments, the highest optical frequency at Γ, without any longitudinal shift, was typically 1.3% from the measured one (91 crystals) and the entropy at 298 K 1.2% (62), with nine in ten within about 6 and 4%, but one soft polar mode was 30% too low. Those tests had phonopy's usual interpolation, and not this one, which hasn't been tested against measurement. It's least sure for the softest sound waves, which it can make too stiff or too soft, and so for the displacements, above all in layers, chains or molecules."}, "notes": ["The force constants are from frozen waves at 6 distinct wavevectors, on a superlattice that is at least 14 Å across.", "The LO–TO splitting is from Born charges and ε∞ found by perturbation theory with r²SCAN.", "The optical frequencies at Γ are without the shift of the longitudinal modes.", "The sums over the modes are given whether or not the crystal survives to each temperature, and leave out anharmonicity and thermal expansion.", "An instability between the calculated wavevectors could be missed, as could a weak one to a uniform strain.", "The Debye temperature is that of a Debye spectrum with the same mean frequency, and can lie far from the usual one, which rests on the sound waves.", "Wavevectors q are in the reciprocal axes of the conventional cell. After ≡ comes the shortest equivalent one.", "The values leave out spin–orbit coupling.", "The remaining notes are on the crystal's structure and ground state.", "r²SCAN+rVV10 puts Cu's and Ag's filled d levels too high, so such a compound's gap is typically 0.6 to 1.1 eV too narrow, and can close.", "With spin–orbit coupling a gap in r²SCAN+rVV10 is usually too narrow, so it needn't be nearer the real one than the gap without."], "values": {"has_imaginary_modes": false, "highest_frequency_cm-1": 390, "optical_frequencies_at_gamma_cm-1": [16, 25, 29, 31, 38, 43, 52, 59, 61, 75, 87, 93, 104, 109, 111, 116, 119, 133, 135, 137, 139, 142, 144, 148, 151, 152, 155, 263, 303, 319, 336, 369, 373], "highest_longitudinal_frequency_at_gamma_cm-1": 382, "frequencies_at_zone_boundary_cm-1": {"q = (1, 0, 0) ≡ (0, 1, 0)": [13, 14, 18, 24, 30, 34, 34, 39, 42, 54, 66, 72, 79, 81, 89, 103, 106, 109, 123, 128, 129, 131, 136, 139, 140, 141, 146, 147, 157, 158, 264, 293, 330, 340, 371, 390], "q = (1/2, 1/2, 0)": [19, 24, 26, 31, 32, 35, 39, 43, 49, 54, 66, 71, 74, 78, 97, 98, 103, 110, 120, 123, 128, 134, 135, 138, 142, 143, 146, 148, 154, 157, 263, 293, 327, 343, 373, 384], "q = (1, 0, 1/2) ≡ (0, 1, 1/2)": [19, 19, 28, 28, 33, 33, 44, 44, 48, 48, 63, 63, 88, 88, 96, 96, 104, 104, 122, 122, 131, 131, 136, 136, 139, 139, 148, 148, 157, 157, 280, 280, 338, 338, 374, 374], "q = (0, 0, 1/2)": [19, 19, 25, 25, 28, 28, 42, 42, 52, 52, 60, 60, 84, 84, 90, 90, 108, 108, 119, 119, 134, 134, 139, 139, 141, 141, 150, 150, 154, 154, 285, 285, 338, 338, 370, 370], "q = (1/2, 1/2, 1/2)": [20, 21, 24, 25, 31, 34, 38, 46, 48, 50, 60, 61, 85, 89, 93, 97, 104, 114, 116, 127, 129, 134, 135, 135, 139, 143, 144, 149, 154, 158, 279, 281, 340, 345, 375, 380]}, "dispersion_cm-1": {"(ζ, 0, 0)": {"ζ = 0": [0, 0, 0, 16, 25, 29, 31, 38, 43, 53, 59, 61, 75, 90, 93, 104, 109, 111, 116, 119, 133, 135, 138, 139, 141, 144, 148, 151, 152, 155, 263, 303, 319, 336, 369, 382], "ζ = 1/2*": [19, 24, 25, 28, 29, 33, 40, 41, 48, 55, 67, 68, 73, 88, 93, 98, 107, 109, 116, 123, 132, 132, 136, 139, 141, 145, 145, 147, 156, 156, 263, 293, 327, 343, 372, 384], "ζ = 1": [13, 14, 18, 24, 30, 34, 34, 39, 42, 54, 66, 72, 79, 81, 89, 103, 106, 109, 123, 128, 129, 131, 136, 139, 140, 141, 146, 147, 157, 158, 264, 293, 330, 340, 371, 390]}, "(0, ζ, 0)": {"ζ = 0": [0, 0, 0, 16, 25, 29, 31, 38, 43, 52, 60, 61, 75, 87, 94, 104, 109, 111, 116, 119, 133, 136, 137, 140, 141, 145, 148, 151, 152, 156, 263, 304, 327, 336, 371, 373], "ζ = 1/2*": [14, 16, 21, 24, 28, 32, 38, 39, 43, 50, 57, 61, 74, 83, 96, 103, 109, 113, 120, 120, 130, 135, 135, 139, 141, 143, 148, 150, 155, 156, 263, 299, 329, 338, 370, 382], "ζ = 1": [13, 14, 18, 24, 30, 34, 34, 39, 42, 54, 66, 72, 79, 81, 89, 103, 106, 109, 123, 128, 129, 131, 136, 139, 140, 141, 146, 147, 157, 158, 264, 293, 330, 340, 371, 390]}, "(0, 0, ζ)": {"ζ = 0": [0, 0, 0, 16, 25, 29, 31, 38, 43, 53, 59, 61, 75, 87, 93, 104, 109, 111, 116, 119, 134, 135, 137, 139, 142, 144, 148, 151, 153, 155, 274, 303, 319, 338, 369, 373], "ζ = 1/4*": [12, 16, 20, 24, 28, 29, 35, 40, 48, 53, 56, 61, 73, 88, 92, 99, 109, 112, 117, 118, 134, 134, 137, 138, 142, 144, 149, 150, 153, 155, 277, 295, 328, 339, 369, 372], "ζ = 1/2": [19, 19, 25, 25, 28, 28, 42, 42, 52, 52, 60, 60, 84, 84, 90, 90, 108, 108, 119, 119, 134, 134, 139, 139, 141, 141, 150, 150, 154, 154, 285, 285, 338, 338, 370, 370]}}, "density_of_states": {"bin_width_cm-1": 20, "percent_of_modes": [3, 16, 10, 6, 8, 9, 15, 15, 0, 0, 0, 0, 0, 3, 3, 0, 3, 2, 4, 1]}, "mean_frequency_cm-1": 130, "mean_frequency_by_element_cm-1": {"Ag": 78, "Si": 302, "Te": 108}, "debye_temperature_of_the_mean_frequency_K": 250, "widest_gap_cm-1": 105, "branch_groups": [{"branches": 30, "range_cm-1": [0, 158], "kinetic_energy_percent": {"Te": 58, "Ag": 40}}, {"branches": 2, "range_cm-1": [263, 304], "kinetic_energy_percent": {"Si": 88, "Te": 12}}, {"branches": 2, "range_cm-1": [319, 346], "kinetic_energy_percent": {"Si": 89, "Te": 11}}, {"branches": 2, "range_cm-1": [369, 390], "kinetic_energy_percent": {"Si": 89, "Te": 11}}], "zero_point_energy_meV_per_atom": 24.2, "vibrational_free_energy_meV_per_atom": {"50 K": 22, "100 K": 13, "200 K": -17, "298 K": -58, "600 K": -228, "1000 K": -514}, "vibrational_entropy_J_per_K_mol_atoms": {"50 K": 10.6, "100 K": 21.4, "200 K": 35.7, "298 K": 45.0, "600 K": 62.0, "1000 K": 74.6}, "isochoric_heat_capacity_J_per_K_mol_atoms": {"50 K": 12.3, "100 K": 18.5, "200 K": 22.5, "298 K": 23.7, "600 K": 24.6, "1000 K": 24.8}, "isochoric_specific_heat_at_298_K_J_per_g_K": 0.227, "mean_on_site_force_constant_N_per_m": {"Ag": 53, "Si": 165, "Te": 117}, "rms_displacement_along_one_axis_at_298_K_Å": {"Ag": 0.207, "Si": 0.121, "Te": 0.148}, "rms_displacement_along_one_axis_at_0_K_Å": {"Ag": 0.057, "Si": 0.053, "Te": 0.044}, "rms_displacement_by_axis_at_298_K_Å": {"Ag": {"a": 0.222, "b": 0.186, "c": 0.207}, "Si": {"a": 0.124, "b": 0.117, "c": 0.121}, "Te": {"a": 0.147, "b": 0.139, "c": 0.157}}}, "structure": {"cell": {"a": 7.431, "b": 13.48, "c": 7.399, "beta": 105.87}, "sites": [["Ag", "4a", 0, 0.0958, 0], ["Ag", "4a", 0.0325, 0.2654, 0.5385], ["Si", "4a", 0.0421, 0.42, 0.0421], ["Te", "4a", 0.3884, 0.4161, 0.1143], ["Te", "4a", 0.3988, 0.0695, 0.1777], ["Te", "4a", 0.4135, 0.2321, 0.6507]], "relaxed_in": "r²SCAN+rVV10", "starting_structure": "a guess, made by putting other elements into another crystal's structure, and relaxing or resizing it with learned potentials"}, "ground_state": {"method": "r²SCAN+rVV10", "program": "dft", "energy_above_hull_meV_per_atom": 21, "magnetic_order": "none"}, "notes_on_the_results": {"notes": ["For the interpolation, each force constant, apart from the dipoles' part, which is summed by Ewald's method, is shared among its pair's periodic images, with weights that fall as the seventh power of their distance, and the shares are then adjusted to meet Born and Huang's conditions of rotational invariance and zero stress. That leaves the modes at the superlattice's own wavevectors as they were calculated.", "The zone's boundary is listed only where a wave doubles the cell. The softest mode there has 57% of its kinetic energy on Ag and 43% on Te. Ag moves furthest.", "The dispersion's lines are in the reciprocal axes of the conventional cell, and run from Γ up to the wave that doubles the primitive cell. A point with * is interpolated, which is least sure for the lowest branches, and can make a real mode imaginary, or an imaginary one real. At ζ = 0 the longitudinal modes have their shift for that direction.", "The remaining notes are on the crystal's structure and ground state.", "Another structure of this formula, one built by analogy with a form of Ag₂SiS₃, in space group P2_1/c, lies 6 meV per atom below the crystal."]}, "run_times": {"this_property": ["r²SCAN+rVV10 single point, 163 runs: from 20 s (12 atoms, 192 k-points) to 1.9 min (24 atoms, 96 k-points) on 16 vCPUs, summing to 2.7 h.", "r²SCAN DFPT permittivity and Born charges with their ground state (12 atoms, 5×5×5 k-mesh, further k-points of its own for the field's response): 4.7 min on 16 vCPUs (AMD EPYC).", "phonopy, phonon spectrum and thermal properties from given force constants (12 atoms): 4 s on 4 vCPUs (AMD EPYC).", "phonopy, phonon spectrum and thermal properties from given force constants (12 atoms): 25 s on 1 vCPU (Intel Xeon).", "phonopy, phonon density of states from given force constants (12 atoms): 10 s on 1 vCPU (Intel Xeon).", "phonopy, phonon dispersion from given force constants (12 atoms): 1 s on 1 vCPU (Intel Xeon).", "Together these used 44 vCPU-hours."]}}